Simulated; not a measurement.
{"formula": "Ba2Ir3Al9", "space_group": "Cmcm", "property": "orbital make-up of the electronic states", "method": {"name": "r²SCAN, with Löwdin's projections of the states", "program": "our DFT code", "known_error": "In our tests on 61 crystals, our DFT code and VASP agreed within 0.05 eV on a centre and 1 point on a share nine times in ten, but another choice of orbitals often changes a share by 10 to 60% of itself, and typically moves a centre by 0.1 eV, or by 0.3 for an early metal's d and 0.7 for a metal's p."}, "notes": ["Our DFT code projects the states on free atoms' orbitals, made orthogonal by Löwdin's method, and our own script averages over energy, so counts and shares are approximate.", "A shell's centre is the mean energy of the middle 80% of its filled states, over all its element's atoms, and its marks are the means around their 10% and 90% points. Its count includes its share of the bonds, so a formally empty shell has one too.", "Energies are from the Fermi level, and states are counted down to −12 eV, or −17 for Ba 5p and Al 3p. A shell may have gaps between its marks, so its centre is a mean and needn't be a level. Weight in a distant band can pull a mark far out, and the centre too.", "Densities of states are of both spins, and are converged to about 5%, except beside narrow peaks and in dips. Those at the Fermi level are averaged over about 0.1 eV, so beside a steep edge they take in its tail.", "The rest of the states lies in shells that aren't named, such as most elements' outer s, or in no orbital, as between the atoms. Most metals' empty p shells aren't projected on, so their neighbours' counts and shares take in part of that weight.", "The empty d shell of Ba is projected on for the shares, and not for the counts.", "The d shell of Ba is wide enough to take in part of the neighbours' states, so its weight at the Fermi level can be too high.", "These states are calculated without spin–orbit coupling, which would split Ba 5p and Ir 5d."], "structure": {"cell": {"a": 13.25, "b": 7.878, "c": 9.974}, "sites": [["Ba", "8g", 0.1464, 0.1868, 0.25], ["Ir", "4a", 0, 0, 0], ["Ir", "8e", 0.3337, 0, 0], ["Al", "4c", 0, 0.8698, 0.25], ["Al", "8f", 0, 0.3335, 0.5142], ["Al", "8g", 0.1162, 0.5873, 0.25], ["Al", "16h", 0.1703, 0.1606, 0.5676]], "relaxed_in": "r²SCAN", "starting_structure": "a guess, made by putting other elements into another crystal's structure, and relaxing or resizing it with learned potentials"}, "values": {"filled_shells": {"Ba 5p": {"electrons_per_atom": 5.9, "centre_eV": -13.14, "lower_mark_eV": -13.4, "upper_mark_eV": -10.2}, "Ir 5d": {"electrons_per_atom": 8.2, "centre_eV": -2.89, "lower_mark_eV": -4.7, "upper_mark_eV": -1.4}, "Al 3p": {"electrons_per_atom": 2.3, "centre_eV": -3.46, "lower_mark_eV": -8.5, "upper_mark_eV": -0.6}}, "states_at_the_fermi_level_per_eV_per_atom": 0.27, "mean_states_per_eV_per_atom_in_ranges_from_the_fermi_level": {"−1.5 to 0 eV": 0.48, "−0.3 to 0 eV": 0.31, "0 to 0.3 eV": 0.23, "0 to 1.5 eV": 0.24}, "shares_at_the_fermi_level_percent": {"Al 3p": 50, "Ba 5d": 19, "Ir 5d": 18, "the rest": 14}, "states_at_the_fermi_level_per_eV_per_atom_of_its_element": {"Ba 5d": 0.35, "Ir 5d": 0.23, "Al 3p": 0.21}}, "ground_state": {"method": "r²SCAN", "program": "our DFT code", "energy_above_hull_meV_per_atom": 48, "magnetic_order": "none"}, "notes_on_the_results": {"notes": ["Within 1.5 eV of the Fermi level the density of states, per eV and atom and averaged over about 0.1 eV, is highest (0.65) at −1.35 eV. Within 1.5 eV of the Fermi level it is lowest (0.12) at +0.60 eV."]}, "run_times": {"this_property": ["Our DFT code, r²SCAN single point with density of states, 2 runs (28 atoms, 144 k-points, 700-point k-mesh for the density of states): 2.4 to 2.5 min each on 16 vCPUs (Intel Xeon).", "Of these, the runs added for the analysis of the shells (methods run: r²SCAN) used 40 vCPU-minutes.", "Of these, the runs added for the analysis of the Fermi level (methods run: r²SCAN) used 38 vCPU-minutes.", "A calculation may also rest on runs that weren't added for it."]}}